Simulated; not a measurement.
{"property": "local vibrational modes of a defect", "host": "cubic BN", "formula": "BN", "defect": "C on a site of B paired with C on a site of B", "symbol": "C_B–C_B", "charge": "+1", "space_group_of_the_host": "F-43m", "series": ["Local modes of C on a site of B paired with another defect, in cubic BN", "Local modes of C_B–C_B in cubic BN, by charge", "Local modes of C_B–C_B(+1) across hosts"], "method": "Every value is calculated by DFT, and not measured, in the plane-wave PAW program VASP 6.6.1, and is in the meta-GGA r²SCAN unless it's under another method's name. The cell has 96 sites, on the lattice of r²SCAN in our DFT code, with one mean-value k-point, a cutoff of 500 eV and the PAW files B_GW, C_GW_new and N_GW_new. Its charge has a uniform background, and its forces no correction for that. Each run began with a rough one in PBEsol, from neutral atoms, whose mismatch in charge can set off a BRMIX warning there. The form and spin that it starts from were the lowest at this charge in HSE06, in a search of many sites, shapes and spins in our DFT code, on an earlier build, in which this charge is stable for some Fermi levels. That leaves out states whose carrier spreads into the host's bands. Such a search misses a lower form in about 4% of cases. r²SCAN relaxed that start, and moved each light atom (C#2 and C#1) by ±0.02 Å along three axes. The other force constants began as the perfect supercell's in r²SCAN, with guessed springs for new bonds. Those that a local mode needs were then calculated, by further moves along it, until at least 95% of it lay along calculated moves. That analysis is by our own code. To compare methods, the screened hybrid HSE06 and the GGAs PBEsol and RPBE were each set to relax the defect in that cell, and to move one light atom there along its stiffest axis. As a check, r²SCAN did the same in a larger cell, of 216 sites. All keep that one lattice. Each method's own would change its values. There is no dispersion term, spin–orbit coupling, temperature or zero-point expansion of the lattice.", "lab_check": "For modes of heavier atoms, r²SCAN passed a check against 45 measured lines in semiconductors, with none in an oxide. It found no mode for one. Its harmonic values of the rest were 2.0% off on average and 9% at worst, and its changes between defects in one host were 8% off, with the right sign in 269 of the 270 that were over 3%. HSE06 was about 2% off, and PBEsol and RPBE 3 to 4% too low. Over both H and heavier atoms, 45 isotope shifts were 4.6% off. Most of the measured lines were read in abstracts, reviews and tables, and no mode in a gap of the host's bands was among them.", "known_error": "In 95 defects in oxides, nitrides and other crystals with wide gaps, a cell of about twice this size changed local modes by 0.5% on average and 2.6% at most, but for one that relaxed otherwise. A 2×2×2 k-mesh changed those of about 120 defects by 0.2% on average and 3% at most. Harder PAW files at 950 eV changed 115 defects' modes by 0.5% on average and 7% at most. Moving every atom changed three defects' by at most 0.2%. A mode near a band's edge can count as local in one cell and not in another, and one can be missed if it's weakly localised, above all in a gap, or if it lies mostly on a displaced neighbour. Under 1,000 cm⁻¹ HSE06's values, which come from its forces, are now and then rough. ", "definitions": "A local mode here lies outside the perfect crystal's phonon bands (over 1% above their top, or in a gap and 2.5% clear of them), and has at least 30% of its kinetic energy on the light atoms and their neighbours. The defect's other atoms may have modes of their own, which are given apart, and only where they were calculated and lie over 2% above the bands. The point group is that of the atoms within about 3 Å of the defect, to 0.05 Å. Modes that it makes degenerate are given as one, at their mean, since the cell's shape and its k-points can split them, and can lower the point group too. Wavenumbers are harmonic unless they're called anharmonic, and are for each element's commonest isotope. Whether a mode shows in infrared absorption or Raman scattering isn't calculated. A light atom's force constants and own wavenumbers are with every other atom held, along its three principal axes, and aren't lines of a spectrum. Its quartiles are those of the wavenumbers among which its kinetic energy along that axis is shared once all atoms move. Inside the host's bands these are rough, since they rest mostly on the perfect crystal's force constants, and are no sharp lines. A small v is a vacancy.", "notes": ["In the search this charge was stable over less than 0.15 eV of Fermi levels in HSE06, so it may not occur in equilibrium."], "structure_in_r²SCAN": {"shape": "One C lies 0.31 Å from a 4-fold site of B, with 3 N at 1.45 to 1.46 Å. One C lies on a 4-fold site of B, with 4 N at 1.42 to 1.53 Å. Those two atoms are 2.84 Å apart.", "point_group": "Cs", "atoms_Å": {"C#1": "0.000 0.000 0.000", "C#2": "-2.002 -1.997 0.234", "N#3": "-1.230 -1.228 1.146", "N#4": "-1.021 0.731 -0.732", "N#5": "0.731 0.730 1.023", "N#6": "0.731 -1.025 -0.732", "N#7": "-2.898 -2.895 1.057", "N#8": "-2.853 -1.116 -0.675", "N#9": "-1.117 -2.856 -0.677"}, "largest_force_left_eV/Å": 0.003}, "electrons_in_r²SCAN": {"net_spin_μB": 1, "moments_in_the_atoms'_spheres_μB": {"C#1": 0.5, "N#3": 0.15}, "least_gap_within_one_spin_at_the_k_point_eV": 2.6, "energies_of_other_net_spins_above_it_unrelaxed_eV": {"3 μB": 5.54}}, "top_of_the_host's_phonon_bands_in_r²SCAN": "1312 cm⁻¹, from the force constants of a perfect cell of 216 sites. Those lack the long-range field of the longest longitudinal optical waves, which may lie higher, or in a gap. Without that field a gap among the optical bands can also close, and a mode in it then isn't listed.", "local_modes": "In r²SCAN none was found about C#2 and C#1, whose motion is shared among the host's own modes, or only weakly localised.", "light_atoms_in_r²SCAN": [{"atom": "C#2", "neighbours_Å": {"N#3": 1.42, "N#7": 1.512, "N#8": 1.526, "N#9": 1.533}, "principal_axes": [{"axis": "-0.55 -0.48 -0.69", "force_constant_eV/Å²": 44.1, "own_wavenumber_cm⁻¹": 1000, "quartiles_cm⁻¹": [710, 1070, 1170]}, {"axis": "-0.62 0.78 -0.04", "force_constant_eV/Å²": 37.5, "own_wavenumber_cm⁻¹": 922, "quartiles_cm⁻¹": [700, 900, 1090]}, {"axis": "-0.56 -0.41 0.73", "force_constant_eV/Å²": 35.3, "own_wavenumber_cm⁻¹": 895, "quartiles_cm⁻¹": [700, 890, 1010]}]}, {"atom": "C#1", "neighbours_Å": {"N#5": 1.454, "N#4": 1.454, "N#6": 1.456}, "principal_axes": [{"axis": "0.67 0.10 0.74", "force_constant_eV/Å²": 45.3, "own_wavenumber_cm⁻¹": 1013, "quartiles_cm⁻¹": [670, 1140, 1190]}, {"axis": "0.48 -0.81 -0.33", "force_constant_eV/Å²": 44.6, "own_wavenumber_cm⁻¹": 1005, "quartiles_cm⁻¹": [670, 1110, 1190]}, {"axis": "-0.57 -0.57 0.59", "force_constant_eV/Å²": 18.4, "own_wavenumber_cm⁻¹": 646, "quartiles_cm⁻¹": [490, 590, 710]}]}], "own_wavenumber_of_C#1_along_its_stiffest_axis": {"by_method_cm⁻¹": {"r²SCAN": 1013, "HSE06": 1038, "PBEsol": 1009, "RPBE": 1007, "r²SCAN in the larger cell": 1019}, "methods'_range_as_%_of_their_mean": 3.1}, "bonds_by_method_Å": {"C#2–N#3": {"r²SCAN": 1.42, "HSE06": 1.422, "PBEsol": 1.427, "RPBE": 1.428, "r²SCAN in the larger cell": 1.417}, "mean from C#1 to N#5, N#4 and N#6": {"r²SCAN": 1.455, "HSE06": 1.452, "PBEsol": 1.454, "RPBE": 1.457, "r²SCAN in the larger cell": 1.453}}, "host_crystal": {"primitive_cell_Å": ["1.8049 -1.8049 0.0000", "-1.8049 0.0000 -1.8049", "1.8049 1.8049 0.0000"], "supercell_matrices": {"96 sites": [[2, -2, 0], [4, 3, 3], [-2, 1, 3]]}}, "run_times": ["r²SCAN relaxation, force constants and local modes, in VASP, in the small cell (96 atoms): 1,245 s on 16 vCPUs (Intel Xeon).", "HSE06 relaxation and displacements, in VASP, in the small cell (96 atoms): 756 s on 32 vCPUs (AMD EPYC).", "PBEsol relaxation and displacements, in VASP, in the small cell (96 atoms): 329 s on 16 vCPUs (Intel Xeon).", "RPBE relaxation and displacements, in VASP, in the small cell (96 atoms): 244 s on 16 vCPUs (AMD EPYC).", "r²SCAN relaxation and displacements, in VASP, in the main cell (216 atoms): 1,932 s on 16 vCPUs (Intel Xeon).", "r²SCAN single point at another spin, in VASP, in the small cell (96 atoms): 113 s on 16 vCPUs (AMD EPYC)."]}